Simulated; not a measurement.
{"property": "nucleation of a metal on a surface: a small cluster, flat against heaped", "metal": "W", "atoms": 6, "substrate": "hydroxylated α-Al₂O₃(0001), with 15.3 bridging OH per nm²", "series": ["W clusters on hydroxylated α-Al₂O₃(0001), with 15.3 bridging OH per nm², by the number of atoms", "Clusters of 6 atoms on hydroxylated α-Al₂O₃(0001), with 15.3 bridging OH per nm², by the metal", "Clusters of 6 W atoms, by the substrate"], "slab": "The slab was cut from the bulk crystal, with 4 Al–O₃–Al layers, of which the lowest is held. Each outer Al was replaced by three H. Its back is bare and relaxed. Its cell has 154 atoms.", "method": "Plane-wave PAW DFT, with a dipole correction, a 2×2 k-mesh and 0.03 eV of Gaussian smearing, from which the energies are extrapolated to none. r²SCAN+rVV10 (cutoff 570 eV) chose the structures. PBEsol (510 eV) and rev-vdW-DF2 (510 eV) relaxed those again wherever they give a value, with no wider search. All are on r²SCAN+rVV10's lattice. HSE06+D3(BJ) (510 eV) gives single points on r²SCAN+rVV10's structures. In the DFT code each final energy had a search for lower electronic states with collinear spins, which doesn't try every magnetic order. There is no spin–orbit, zero-point or thermal term, and no vibrations were calculated. The free atom is in each method's lowest state, which needn't be the real atom's.", "search": "The learned potentials PET-MAD-S v1.6.0 and PET-OMat-S v1.0.0 (with D3) and a third one relaxed 542 random, grown and altered starts, and any that split or came within 4.3 Å of its periodic image was dropped. r²SCAN+rVV10 at 450 eV on a 1×1 k-mesh shifted off Γ began to relax 15 of their low structures, and went on with 5, of which 2 had the full settings. A potential also chose some of the relaxations' steps, but every structure here ends on DFT's own forces (at most 0.06 eV/Å, or 0.08 in the other relaxed methods).", "definitions": "A cluster is heaped if an atom sits on top of others, or stands over 1.2 Å above one and clearly further from the slab, so an upright one counts. Any other is called flat, and can be tilted, puckered or even three-dimensional. Either may be a saddle. One under which a bond of the slab has parted counts apart, as reacted. Reactions, alloying and defects weren't searched for. But for their difference, the energies are of the lower of flat and heaped, and a positive binding is a gain.", "known_errors": "This method missed our own marks against measurements. In r²SCAN+rVV10, dimers' binding on metals had a median error of 47% (0.09 eV; always guessing the measured median gives 34%), too strong in 6 of 14, with the right sign in 10 of 11 changes over 0.1 eV. Lone atoms' binding, nearly all on metals, had a median error of 26% (0.53 eV; always guessing the measured median gives 15%), too strong in 21 of 26, with the right sign in 48 of 62 changes over 0.1 eV. Whether the flat cluster of six is the lower gave the observed wetting in 50 of 59 pairs, and wrongly said 'wets' in 9 and 'does not wet' in 0, while guessing that metals alone are wetted gets 50. No nitride, silica or passivated face was among these. A search of twice the effort from another seed, on 25 random pairs of this sort, ended over 0.1 eV lower for 8 of 129 structures and as much higher for 1 (by at most 1.2 eV, or 11% of that one's binding against free atoms). It found 6 forms that the first hadn't, and missed 3. With a denser mesh (and a metal one layer thicker) or a wider sheet, the binding per atom of 12 clusters of four against free atoms moved by at most 0.09 eV (2%). Heaped less flat moved by at most 0.11 eV (10% of its mean size), but for one case whose new search missed the lowest heap, by 2.0 eV.", "doubts": ["Some of these results are doubtful; see the notes after them."], "energies_eV": {"binding per atom, against lone adatoms": {"r²SCAN+rVV10": 3.86, "PBEsol": 4.54, "rev-vdW-DF2": 4.16, "HSE06+D3(BJ)": 3.5}, "binding of the last atom, against a lone adatom": {"r²SCAN+rVV10": 4.88, "PBEsol": 5.5, "rev-vdW-DF2": 5.01}, "energy per atom over the bulk metal": {"r²SCAN+rVV10": 3.58, "PBEsol": 3.49, "rev-vdW-DF2": 3.31}, "binding per atom, against free atoms": {"r²SCAN+rVV10": 4.77, "PBEsol": 5.66, "rev-vdW-DF2": 5.42, "HSE06+D3(BJ)": 4.6}, "binding against two clusters, of 4 and 2 atoms": {"r²SCAN+rVV10": 6.66, "PBEsol": 7.09, "rev-vdW-DF2": 6.72, "HSE06+D3(BJ)": 6.32}, "binding against two clusters, of 3 and 3 atoms": {"r²SCAN+rVV10": 7.26, "PBEsol": 7.33, "rev-vdW-DF2": 6.67}}, "agreement_on_the_sign": {"binding per atom, against lone adatoms": "all 4 methods agree"}, "forms_not_found": {"flat": "The potentials' search gave no flat structure, so DFT tried none."}, "reacted_over_the_lowest_intact_in_r²SCAN+rVV10_eV": -1.85, "structures_in_r²SCAN+rVV10": {"surface_cell_ang": [[12.58, 0.0], [-6.29, 10.89]], "heaped": {"shape": "three-dimensional", "raised_atoms": 4, "distances_between_neighbours_ang": [2.35, 2.4, 2.41, 2.42, 2.43, 2.44, 2.45, 2.49, 2.51, 2.77, 2.82, 2.89], "each_atom's_nearest_in_the_slab_ang": ["H 4.72", "H 2.92", "H 2.85, H 2.92, H 3.20", "H 3.40", "O 2.24", "O 2.26, O 2.33, H 2.50, H 2.60"], "heights_over_the_clean_slab's_highest_atom_but_H_ang": [4.98, 3.65, 3.12, 4.01, 2.24, 1.85], "largest_move_of_a_slab_atom_but_H_ang": 0.18, "bader_charge_e": 0.22, "atoms'_Hirshfeld_moments_muB": [0.2, 0.2, 0.8, 0.1, 0.1, 0.3], "moment_of_the_cell_muB": 2.0, "highest_filled_and_lowest_empty_level_on_the_mesh_from_the_vacuum_eV": [-3.33, -2.72], "binding_within_the_cluster_lifted_off_and_frozen_eV": 24.92, "binding_of_that_frozen_cluster_to_the_slab_eV": 3.69, "distance_to_its_periodic_image_ang": 9.2, "atoms_from_its_middle_ang": ["W -0.20 0.65 1.67", "W 1.68 0.19 0.34", "W -1.72 0.28 -0.19", "W -0.41 -1.58 0.70", "W 0.20 1.46 -1.07", "W 0.45 -1.00 -1.46"], "nearest_slab_atoms_ang": ["O 0.36 2.26 -3.16", "O -0.44 -0.35 -3.43", "O 1.21 -2.26 -3.26", "H -1.31 -2.48 -2.45", "H 2.35 0.43 -2.49", "H 2.04 -1.75 -3.38", "H 1.14 2.86 -3.22", "H -2.12 1.98 -2.43", "H -1.37 -0.04 -3.35", "H -3.31 -0.74 -2.42", "O 2.25 0.30 -3.45", "O -1.35 -2.77 -3.39", "H -1.19 4.12 -2.42", "Al 0.73 0.78 -4.28", "Al -0.23 -1.83 -4.62", "O -2.23 1.89 -3.40"]}, "reacted": {"shape": "three-dimensional", "distances_between_neighbours_ang": [2.4, 2.41, 2.42, 2.42, 2.43, 2.43, 2.44, 2.58, 2.6, 2.62, 2.74, 2.76], "each_atom's_nearest_in_the_slab_ang": ["H 3.56", "H 3.41", "H 1.90, O 2.45", "H 1.95", "O 2.24, O 2.31, H 2.36, O 2.39", "O 2.19, H 2.30, O 2.32"], "heights_over_the_clean_slab's_highest_atom_but_H_ang": [3.92, 3.83, 2.38, 4.11, 1.67, 1.84], "slab_bonds_parted": {"H–O": 1}, "largest_move_of_a_slab_atom_but_H_ang": 0.13, "bader_charge_e": 1.26, "atoms'_Hirshfeld_moments_muB": [0.0, 0.0, 0.0, 0.0, 0.0, 0.0], "moment_of_the_cell_muB": 0.0, "highest_filled_and_lowest_empty_level_on_the_mesh_from_the_vacuum_eV": [-3.59, -2.74], "distance_to_its_periodic_image_ang": 9.6, "atoms_from_its_middle_ang": ["W -0.79 1.17 0.96", "W 1.49 0.34 0.87", "W -1.63 -0.51 -0.58", "W -0.16 -1.37 1.15", "W 0.08 1.29 -1.29", "W 1.02 -0.93 -1.12"], "nearest_slab_atoms_ang": ["H -1.12 -2.31 -0.27", "O 0.44 -0.06 -3.04", "H -0.53 -2.30 -2.13", "O 1.13 2.54 -2.93", "O 2.09 -2.01 -2.87", "H -1.55 2.79 -2.12", "O -1.38 2.25 -2.92", "O -2.39 -0.55 -2.91", "H -1.63 0.05 -3.01", "H 2.89 -1.45 -2.96", "H 3.11 0.72 -2.10", "O -0.49 -2.54 -3.08", "H 1.89 3.13 -2.79", "Al 1.58 1.03 -3.92", "H -3.66 1.33 -2.07", "Al 0.63 -1.50 -4.22", "H -0.17 4.40 -2.09", "O 3.11 0.61 -3.06"]}}, "states_in_HSE06+D3(BJ)": {"heaped": {"moment_of_the_cell_muB": 2.0, "highest_filled_and_lowest_empty_level_on_the_mesh_from_the_vacuum_eV": [-3.39, -2.42]}, "clean slab": {"band_edges_from_the_vacuum_on_a_3x3_mesh_through_Gamma_eV": [-6.32, -0.63]}}, "lone_adatom": {"binding_against_the_free_atom_eV": {"r²SCAN+rVV10": 0.91, "PBEsol": 1.12, "rev-vdW-DF2": 1.26, "HSE06+D3(BJ)": 1.1}, "in_r²SCAN+rVV10": {"each_atom's_nearest_in_the_slab_ang": ["O 2.07"], "heights_over_the_clean_slab's_highest_atom_but_H_ang": [2.12], "largest_move_of_a_slab_atom_but_H_ang": 0.12, "bader_charge_e": 0.04, "atoms'_Hirshfeld_moments_muB": [3.8], "moment_of_the_cell_muB": 4.0, "highest_filled_and_lowest_empty_level_on_the_mesh_from_the_vacuum_eV": [-3.7, -2.27]}}, "free_atom's_unpaired_electrons": {"r²SCAN+rVV10": 6.0, "PBEsol": 6.0, "rev-vdW-DF2": 6.0, "HSE06+D3(BJ)": 6.0}, "bulk_metal_cohesive_energy_eV": {"r²SCAN+rVV10": 8.35, "PBEsol": 9.14, "rev-vdW-DF2": 8.73}, "clean_slab_in_r²SCAN+rVV10": {"band_edges_from_the_vacuum_on_a_3x3_mesh_through_Gamma_eV": [-5.57, -0.57]}, "other_runs": "Those of the lone adatom, the clean slab and the other references are in this pair's record of two atoms, and each smaller cluster's in its own.", "notes_on_the_results": {"doubts": ["Under the flat cluster of 5, a slab atom over 4.5 Å away moved by 1.1 Å, so its energy may include a change of the surface itself.", "The lone adatom is only metastable. A separate search found one that stretches or opens a bond of the surface, and is more strongly bound by 4.62 eV in r²SCAN+rVV10 (84% of its binding), 1.93 eV in rev-vdW-DF2 (60% of its binding) and 2.02 eV in PBEsol (64% of its binding).", "With 2, 3, 4, 5 and 6 W a reacted structure lies lower in r²SCAN+rVV10, so the intact ones that the energies use are only metastable.", "The program questioned the state or energy of the heaped cluster in HSE06+D3(BJ) (dispersion_reference_change)."]}, "run_times": ["relaxations with a learned potential, and not DFT, 4 runs (160 atoms): 2 to 51 s each on one shared H100.", "search for a cluster's structures on the learned potential PET-MAD-S v1.6.0 (160 atoms): 2,249 s on 8 vCPUs (AMD EPYC).", "search for a cluster's structures on the learned potential PET-OMat-S v1.0.0 (160 atoms): 2,812 s on 8 vCPUs (AMD EPYC).", "r²SCAN+rVV10 points of a first look at a cluster, in the DFT code, 8 runs (160 atoms): 374 to 950 s each on 8 vCPUs (AMD EPYC).", "r²SCAN+rVV10 points of a first look at a cluster (first steps chosen on PET-OMat-S v1.0.0, corrected to them), in the DFT code, 4 runs (160 atoms): 656 to 1,277 s each on 8 vCPUs (AMD EPYC).", "r²SCAN+rVV10 points of a first look at a cluster (first steps chosen on PET-MAD-S v1.6.0, corrected to them), in the DFT code, 3 runs (160 atoms): 711 to 891 s each on 8 vCPUs (AMD EPYC).", "r²SCAN+rVV10 points that relax a cluster, in the DFT code, 3 runs (160 atoms): 135 to 426 s each on 8 vCPUs (AMD EPYC).", "r²SCAN+rVV10 points that relax a cluster (first steps chosen on PET-MAD-S v1.6.0, corrected to them), in the DFT code, 2 runs (160 atoms): 508 to 741 s each on 8 vCPUs (AMD EPYC).", "r²SCAN+rVV10 points that relax a cluster, with the search for lower states, in the DFT code, 2 runs (160 atoms): 742 to 1,026 s each on 16 vCPUs (AMD EPYC, Intel Xeon).", "PBEsol points that relax a cluster, with the search for lower states, in the DFT code (160 atoms): 559 s on 16 vCPUs (Intel Xeon).", "rev-vdW-DF2 points that relax a cluster, with the search for lower states, in the DFT code (160 atoms): 1,535 s on 16 vCPUs (Intel Xeon).", "HSE06+D3(BJ) single point of a cluster on its slab, with the search for lower states, in the DFT code (160 atoms): 75 s on one H200.", "r²SCAN+rVV10 single points of a cluster lifted off its slab, with the search for lower states, in the DFT code (6 atoms): 779 s on 8 vCPUs (Intel Xeon)."]}